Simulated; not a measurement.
{"formula": "SrNb10SiO19", "space_group": "P6_3", "property": "Bader charges", "method": {"name": "r²SCAN, with Bader's analysis of the density", "program": "our DFT code", "known_error": "In our tests on over 100 crystals, our DFT code's and VASP's mean charges of an element differed by 0.01 e in the median, and by about 0.3 e at most, in perchlorates, where our DFT code's match a calculation with all the electrons."}, "notes": ["Sites are numbered by element in the order of the structure's list, and are given only where an element's atoms differ by 0.05 e or more.", "A Bader charge is not an oxidation state: in a salt it's usually smaller, and in an alloy it also counts how the atoms share the space.", "Our own script averages the atoms' charges, and gives any maximum of the density on a bond between two like atoms of a non-metal or metalloid to those atoms.", "The remaining notes are on the crystal's structure and ground state.", "r²SCAN can choose the wrong magnetic order, or give one to a crystal that really has none."], "caution": "The crystal's structure or ground state is in some doubt; see the notes after the results.", "structure": {"cell": {"a": 7.748, "c": 14.486}, "sites": [["Sr", "2b", "1/3", "2/3", 0.0033], ["Nb", "2b", "1/3", "2/3", 0.2708], ["Nb", "6c", 0.0474, 0.8194, 0.4316], ["Nb", "6c", 0.1142, 0.6394, 0.7656], ["Nb", "6c", 0.1352, 0.4501, 0.6041], ["Si", "2a", 0, 0, 0.2144], ["O", "2a", 0, 0, 0.3282], ["O", "6c", 0.0543, 0.7893, 0.0048], ["O", "6c", 0.0794, 0.8511, 0.6843], ["O", "6c", 0.0936, 0.6416, 0.5228], ["O", "6c", 0.1007, 0.5923, 0.1841], ["O", "6c", 0.1353, 0.4383, 0.8534], ["O", "6c", 0.1596, 0.4238, 0.3416]], "relaxed_in": "r²SCAN", "starting_structure": "a guess, made by putting other elements into another crystal's structure, and relaxing or resizing it with learned potentials"}, "values": {"mean_charges_e": {"Sr": 1.7, "Nb": 2.01, "Si": 3.33, "O": -1.32}, "charges_of_unlike_sites_e": {"Nb1": 2.79, "Nb2": 2.27, "Nb3": 1.72, "Nb4": 1.79, "O1": -1.53, "O2": -1.28, "O3": -1.51, "O4": -1.26, "O5": -1.27, "O6": -1.3, "O7": -1.25}, "mean_basin_volumes_Å3": {"Sr": 17.3, "Nb": 11.2, "Si": 2.8, "O": 12.9}}, "ground_state": {"method": "r²SCAN", "program": "our DFT code", "energy_above_hull_meV_per_atom": 0, "magnetic_order": "antiferromagnetic"}, "notes_on_the_results": {"notes": ["The remaining notes are on the crystal's structure and ground state.", "Where a spin is spread over several atoms, as here, the gap in r²SCAN was typically about half of HSE06's in our tests."]}, "run_times": {"this_property": ["Our DFT code, r²SCAN single point with Bader charges (124 atoms, 54 k-points, spin-polarised): 2.1 h on 16 vCPUs (Intel Xeon)."]}}